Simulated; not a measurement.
{"material": "Cmc2₁ Zn₂PN₃(100) on Cmc2₁ Si₂N₂O(110)", "family": "junctions of semiconductors and insulators", "design": {"substrate": "Si2N2O", "film": "Zn2PN3", "fit": 1}, "method": "One abrupt interface between two stoichiometric slabs in vacuum, at 0 K, with the film strained to the substrate. Each crystal was relaxed beforehand in r²SCAN+rVV10 in VASP. The learned potential PET-MAD ranked its faces and endings, and with D3 chose the arrangement, and but for a ferromagnet set the film's thinning and inner displacements and each slab's far face, which DFT holds as they are. r²SCAN+rVV10 in our DFT code (PAW, 480 eV, dipole correction) relaxed up to 6 Å on each side of the interface, and the same atoms of each slab alone, for up to three pairs of endings. The values are those of the pair with the highest work of separation less what its two cuts cost in the potential. Band edges are those of the unstrained bulk crystals in HSE06, plus any spin–orbit shift from r²SCAN in VASP, lined up by the atoms' potentials in each slab's middle, and followed to the interface along any field there.", "check_against_measurements": {"summary": "The valence offsets were compared with published measurements on 103 pairs, whatever face was measured, and the conduction offsets on 40, many of them derived from measured gaps. They were 0.91 and 0.93 eV off (root mean square). Half of the valence offsets were within 0.38 eV, but 19 missed by over 1 eV, and the worst by 3.9 eV. Sorted afterwards, those with a face that is said to be made neutral by a partly filled plane, or with a warning of a field, did no better than predicting no change, and those with a gap of over 6 eV were about 1.2 eV off. The work and the dipole are unchecked. About a fifth of the library was added after this comparison: most of its magnets, ordered alloys and semimetals, every crystal of over 24 atoms, and those with Pr, Nd or a noble gas.", "properties": {"valence offset": {"bar": "missed, with a mean error in a change of 0.92 eV, against a bar of 0.35 and 1.76 for predicting no change", "least_change_taken_as_resolved": "0.95 eV"}, "conduction offset": {"bar": "missed, with a mean error in a change of 0.70 eV, against a bar of 0.35 and 1.42 for predicting no change", "least_change_taken_as_resolved": "0.95 eV"}}}, "warnings": ["Nothing tests whether the two crystals would react, or whether this interface could be grown. Other faces, endings or oxygen contents can give very different values."], "substrate": {"formula": "Si2N2O", "space_group": "Cmc2_1", "lattice_lengths_A": [8.874, 5.489, 4.849], "face": "(110)", "cells_in_the_ending": 1, "outer_planes_before_relaxing": "SiN, O at 0.6 Å, N at 1.2 Å, Si₂ at 1.6 Å", "hse06_gap_eV": 6.65, "spin_orbit_coupling_included": false, "bare_ionisation_energy_eV": 7.83, "bare_electron_affinity_eV": 1.18}, "film": {"formula": "Zn2PN3", "space_group": "Cmc2_1", "lattice_lengths_A": [9.309, 5.438, 4.92], "face": "(100)", "cells_in_the_ending": 1, "outer_planes_before_relaxing": "Zn₂N₂, P₂N₂ at 1.5 Å, Zn₂N₂ at 3.0 Å", "hse06_gap_eV": 4.21, "spin_orbit_coupling_included": true, "bare_ionisation_energy_eV": 5.8, "bare_electron_affinity_eV": 1.59}, "fit": "1 cell of Zn₂PN₃(100) on 1 of Si₂N₂O(110), with [001] along [001], in 25.3 Å² and 88 atoms; the film is strained by −1.4% and −4.0% in the plane and +2.3% along its normal", "values": {"valence_offset_eV": 0.68, "conduction_offset_eV": -1.76, "work_of_separation_J_per_m2": 2.88, "shortest_distance_across_A": 1.78, "interface_dipole_eV": -1.35, "alignment": "straddling (type I), with the lower conduction edge in Zn₂PN₃ and the higher valence edge in Zn₂PN₃"}, "standard_errors": {}, "definitions": {"valence_offset_eV": "The film's valence edge less the substrate's.", "conduction_offset_eV": "The film's conduction edge less the substrate's.", "work_of_separation_J_per_m2": "The energy to part the interface into two relaxed slabs, with the film still strained.", "shortest_distance_across_A": "The shortest distance between an atom of the substrate and one of the film.", "interface_dipole_eV": "How far joining raises the film's levels against the substrate's, from where a common vacuum level puts them."}, "search": ["the learned potential PET-MAD, with D3's dispersion, relaxed 32 placings, and has a work of separation of 2.89 J/m² for this one", "Si₂N₂O ends, before relaxing and in one cell of its face, in SiN, O at 0.6 Å, N at 1.2 Å, Si₂ at 1.6 Å", "Zn₂PN₃ ends, before relaxing and in one cell of its face, in Zn₂N₂, P₂N₂ at 1.5 Å, Zn₂N₂ at 3.0 Å"], "other_endings": [], "bonding": "shortest distance across 1.78 Å (N–Si, the film's atom first); contacts within 1.17 times their covalent radii and 0.7 Å of both atoms' shortest: N–Si 4.0 per nm² at 1.78 Å, Zn–N 4.0 per nm² at 1.92 Å, Zn–O 4.0 per nm² at 2.17 Å", "structure": {"cell_A": [[4.849, 0.0, 0.0], [0.0, 5.217, 0.0], [0.0, 0.0, 50.4]], "symbols": "N Si O N Si Si N O Si N N Si O N Si Si N O Si N N Si O N Si Si N O Si N N Si O N Si Si N O Si N Zn Zn N N P P N N N N Zn Zn Zn Zn N N P P N N N N Zn Zn Zn Zn N N P P N N N N Zn Zn Zn Zn N N P P N N N N Zn Zn", "substrate_atoms": 40, "positions_from_the_learned_potential_A": [[0.73, 2.26, 7.3], [2.23, 2.62, 7.72], [2.81, 4.1, 7.83], [3.18, 1.46, 8.46], [0.03, 1.68, 8.7], [2.43, 0.01, 8.98], [0.75, 0.19, 9.27], [0.22, 2.77, 9.94], [4.85, 4.31, 10.39], [3.17, 4.71, 10.45], [0.75, 4.51, 11.93], [2.42, 4.88, 11.99], [2.68, 1.17, 12.52], [3.17, 3.77, 13.08], [4.85, 4.01, 13.4], [2.42, 2.33, 13.63], [0.75, 2.56, 13.95], [0.25, 5.16, 14.51], [4.85, 1.45, 15.05], [3.17, 1.84, 15.11], [0.75, 1.61, 16.59], [2.42, 1.99, 16.65], [2.68, 3.5, 17.19], [3.17, 0.89, 17.75], [4.85, 1.12, 18.07], [2.42, 4.66, 18.3], [0.75, 4.89, 18.62], [0.25, 2.27, 19.18], [4.84, 3.78, 19.71], [3.17, 4.14, 19.76], [0.73, 3.98, 21.27], [2.42, 4.38, 21.28], [2.6, 0.74, 21.6], [3.16, 3.3, 22.42], [4.84, 3.44, 22.72], [2.42, 1.77, 22.86], [0.74, 1.98, 23.22], [0.34, 4.51, 24.01], [4.78, 0.9, 24.31], [3.15, 1.11, 24.19], [2.33, 4.42, 43.06], [4.76, 0.76, 43.06], [0.44, 4.14, 43.1], [2.86, 1.04, 43.1], [2.48, 1.73, 41.7], [0.05, 3.45, 41.71], [0.78, 1.93, 41.68], [3.2, 3.25, 41.68], [2.89, 1.0, 40.32], [0.46, 4.17, 40.32], [0.01, 0.85, 40.07], [2.43, 4.32, 40.07], [2.44, 1.7, 38.52], [0.01, 3.47, 38.52], [0.47, 1.57, 38.28], [2.89, 3.6, 38.28], [2.48, 4.34, 36.92], [0.06, 0.84, 36.92], [0.79, 4.54, 36.92], [3.22, 0.63, 36.92], [2.89, 3.6, 35.56], [0.46, 1.57, 35.56], [0.01, 3.47, 35.33], [2.43, 1.71, 35.33], [2.44, 4.31, 33.75], [0.01, 0.86, 33.75], [0.47, 4.18, 33.52], [2.89, 0.99, 33.52], [2.48, 1.73, 32.16], [0.06, 3.44, 32.16], [0.79, 1.93, 32.16], [3.22, 3.24, 32.16], [2.9, 1.0, 30.8], [0.47, 4.18, 30.8], [0.02, 0.86, 30.54], [2.44, 4.32, 30.59], [2.45, 1.69, 29.0], [4.85, 3.44, 29.01], [0.49, 1.56, 28.69], [2.88, 3.6, 28.83], [2.5, 4.27, 27.42], [0.03, 0.75, 27.39], [0.78, 4.48, 27.4], [3.21, 0.59, 27.44], [2.9, 3.54, 26.1], [0.44, 1.42, 25.93], [4.83, 3.44, 25.83], [2.43, 1.69, 25.87]], "relaxed_positions_A": [[0.73, 2.26, 7.3], [2.23, 2.62, 7.72], [2.81, 4.1, 7.83], [3.18, 1.46, 8.46], [0.03, 1.68, 8.7], [2.43, 0.01, 8.98], [0.75, 0.19, 9.27], [0.22, 2.77, 9.94], [4.85, 4.31, 10.39], [3.17, 4.71, 10.45], [0.75, 4.51, 11.93], [2.42, 4.88, 11.99], [2.68, 1.17, 12.52], [3.17, 3.77, 13.08], [4.85, 4.01, 13.4], [2.42, 2.33, 13.63], [0.75, 2.56, 13.95], [0.25, 5.16, 14.51], [4.85, 1.45, 15.05], [3.17, 1.84, 15.11], [0.75, 1.61, 16.59], [2.42, 1.99, 16.65], [2.68, 3.5, 17.19], [3.17, 0.89, 17.75], [4.85, 1.12, 18.07], [2.42, 4.66, 18.3], [0.75, 4.89, 18.62], [0.25, 2.27, 19.18], [4.84, 3.78, 19.71], [3.17, 4.14, 19.76], [0.73, 3.98, 21.27], [2.41, 4.38, 21.29], [2.61, 0.74, 21.6], [3.16, 3.3, 22.42], [4.84, 3.45, 22.73], [2.42, 1.77, 22.86], [0.74, 1.98, 23.23], [0.34, 4.51, 24.01], [4.78, 0.9, 24.31], [3.15, 1.11, 24.2], [2.33, 4.42, 43.08], [4.75, 0.77, 43.08], [0.44, 4.14, 43.12], [2.86, 1.05, 43.12], [2.47, 1.73, 41.73], [0.05, 3.45, 41.73], [0.78, 1.93, 41.7], [3.2, 3.25, 41.7], [2.88, 1.01, 40.34], [0.46, 4.18, 40.34], [0.0, 0.86, 40.09], [2.43, 4.33, 40.09], [2.44, 1.71, 38.54], [0.01, 3.47, 38.54], [0.47, 1.58, 38.3], [2.89, 3.6, 38.3], [2.48, 4.34, 36.94], [0.06, 0.84, 36.94], [0.79, 4.54, 36.94], [3.22, 0.64, 36.94], [2.89, 3.61, 35.58], [0.46, 1.58, 35.58], [0.01, 3.47, 35.35], [2.43, 1.71, 35.35], [2.44, 4.32, 33.77], [0.01, 0.87, 33.77], [0.47, 4.19, 33.54], [2.89, 1.0, 33.54], [2.48, 1.73, 32.18], [0.06, 3.45, 32.18], [0.79, 1.94, 32.18], [3.22, 3.25, 32.18], [2.9, 1.01, 30.81], [0.46, 4.18, 30.81], [0.02, 0.86, 30.56], [2.43, 4.33, 30.61], [2.45, 1.7, 29.0], [4.84, 3.44, 29.02], [0.49, 1.55, 28.7], [2.88, 3.6, 28.85], [2.5, 4.28, 27.43], [0.03, 0.74, 27.41], [0.79, 4.48, 27.42], [3.22, 0.59, 27.45], [2.91, 3.54, 26.11], [0.44, 1.41, 25.94], [4.84, 3.42, 25.85], [2.42, 1.69, 25.88]], "largest_force_eV_per_A": 0.022}, "run_times": ["structure search with the learned potential PET-MAD and D3 (88 atoms): 233 s on 16 vCPUs (AMD EPYC).", "r²SCAN+rVV10 potentials and edges of a bulk crystal in our DFT code, 2 runs (10 to 12 atoms): 5 to 12 s each on 16 vCPUs (AMD EPYC).", "HSE06 band edges of a bulk crystal in our DFT code, 2 runs (10 to 12 atoms): 7 to 9 s each on 16 vCPUs (AMD EPYC).", "r²SCAN+rVV10 relaxation of a slab in our DFT code, 3 runs (40 to 88 atoms): 29 to 125 s each on 16 vCPUs (AMD EPYC, Intel Xeon).", "r²SCAN+rVV10 single point of a slab in our DFT code, 3 runs (40 to 88 atoms): 11 to 48 s each on 16 vCPUs (AMD EPYC)."]}